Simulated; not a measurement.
{"series": "Adsorption of light diatomic gases on bare MgO(100)", "what_changes": "the molecule", "about": "These values are gathered from the members' own records, and the series may have further members that aren't given here. A pair of members is compared in the methods that have both. The methods disagree on it if two put it in opposite orders, each by more than any stated margin, and it's otherwise too close to tell if one is within that margin. Signs are counted likewise. A percentage is null where the mean size is within the margin. Agreement between methods doesn't show that they're right.", "quantities": [{"quantity": "adsorption energy, in eV", "methods_and_checks": ["Plane-wave PAW DFT, with one adsorbate in a periodic slab's cell. A learned potential proposed the poses, r²SCAN+rVV10 relaxed the best, and the other functionals took its lowest structure, which they relaxed again on metals and left as it was elsewhere, so another form may be lower in them. Each value is for the lowest structure found in which the adsorbate stays whole, counted from the clean slab and the free adsorbate, and is negative for binding. A member that reacted in every start, or in effect in its lowest structure, is missing. Reactions weren't searched for and no barrier was calculated, so a member with no remark on a lower product may be only metastable too. Members can also differ in their cell, as each one's coverage shows, and unlike surfaces in their slab's thickness and in how fully they're ended."], "members": [{"member": "H2", "note": "0.7 per nm²; no bond to the surface", "r²SCAN+rVV10": -0.08, "rev-vdW-DF2": -0.05, "RPBE-D3": -0.11, "HSE06-D3": -0.12, "ωB97M-V": -0.09}, {"member": "N2", "note": "0.7 per nm²; N bonded to the surface's Mg at 2.41 Å", "r²SCAN+rVV10": -0.2, "rev-vdW-DF2": -0.15, "RPBE-D3": -0.15, "HSE06-D3": -0.22, "ωB97M-V": -0.17}, {"member": "CO", "note": "0.7 per nm²; C bonded to the surface's Mg at 2.40 Å", "r²SCAN+rVV10": -0.31, "rev-vdW-DF2": -0.25, "RPBE-D3": -0.24, "HSE06-D3": -0.32, "ωB97M-V": -0.23}, {"member": "NO", "note": "0.7 per nm²; N bonded to the surface's Mg at 2.39 Å; its class is unchecked against measurements", "r²SCAN+rVV10": -0.36, "rev-vdW-DF2": -0.32, "RPBE-D3": -0.3, "HSE06-D3": -0.24, "ωB97M-V": -0.12}, {"member": "O2", "note": "0.7 per nm²; O partly bonded to the surface's Mg at 2.57 Å; its class is unchecked against measurements", "r²SCAN+rVV10": -0.16, "rev-vdW-DF2": -0.1, "RPBE-D3": -0.09, "HSE06-D3": -0.13, "ωB97M-V": -0.13}], "agreement": {"margin": 0.05, "all methods": {"on_each_member's_sign": {"agree": 4, "disagree": 0, "too_close_to_tell": 1}, "on_each_pair's_order": {"agree": 3, "disagree": 1, "too_close_to_tell": 6}}, "rev-vdW-DF2 against r²SCAN+rVV10": {"on_each_member's_sign": {"agree": 4, "disagree": 0, "too_close_to_tell": 1}, "on_each_pair's_order": {"agree": 7, "disagree": 0, "too_close_to_tell": 3}, "mean_difference": 0.048, "mean_absolute_difference_as_percent_of_the_mean_size": 21.6, "mean_absolute_difference_in_changes_between_members_as_percent_of_their_mean_size": 11.3}, "RPBE-D3 against r²SCAN+rVV10": {"on_each_member's_sign": {"agree": 5, "disagree": 0}, "on_each_pair's_order": {"agree": 6, "disagree": 0, "too_close_to_tell": 4}, "mean_difference": 0.044, "mean_absolute_difference_as_percent_of_the_mean_size": 25.2, "mean_absolute_difference_in_changes_between_members_as_percent_of_their_mean_size": 31.0}, "HSE06-D3 against r²SCAN+rVV10": {"on_each_member's_sign": {"agree": 5, "disagree": 0}, "on_each_pair's_order": {"agree": 6, "disagree": 0, "too_close_to_tell": 4}, "mean_difference": 0.016, "mean_absolute_difference_as_percent_of_the_mean_size": 19.8, "mean_absolute_difference_in_changes_between_members_as_percent_of_their_mean_size": 52.1}, "ωB97M-V against r²SCAN+rVV10": {"on_each_member's_sign": {"agree": 5, "disagree": 0}, "on_each_pair's_order": {"agree": 4, "disagree": 0, "too_close_to_tell": 6}, "mean_difference": 0.074, "mean_absolute_difference_as_percent_of_the_mean_size": 35.1, "mean_absolute_difference_in_changes_between_members_as_percent_of_their_mean_size": 77.5}}}]}